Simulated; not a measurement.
{"property": "how strain changes a point defect's energies", "host": "wurtzite GaN", "formula": "GaN", "defect": "Li on a site of Ga paired with Si on a site of Ga", "symbol": "Li_Ga–Si_Ga", "method": "Plane-wave PAW DFT, in a supercell of 300 sites with one k-point at Γ, Gaussian smearing of 0.01 eV and no symmetry, at 0 K and without vibrations, dispersion or spin–orbit coupling. Each charge starts from its own lowest site, structure and spin, which a search of many sites, rebonded shapes and random moves had found in r²SCAN and HSE06, without strain and with an older build. HSE06 relaxed the atoms to 0.005 eV/Å without strain, and to 0.01 at each strain of the series. DD-r²SCAN and r²SCAN each moved the atoms again, without strain. Each method has its own lattice and elastic constants, and its cutoff's middle is 510 eV in HSE06, 570 eV in DD-r²SCAN and 570 eV in r²SCAN. DD-r²SCAN is a dielectric-dependent global hybrid on r²SCAN, whose 18.4% of exact exchange is the inverse of r²SCAN's optical permittivity. G₀W₀ gives only the slope of the host's gap, on r²SCAN's orbitals and lattice and among 6×6×2 k-points, and warned that its gap or screening isn't converged. Each relaxed cell was searched for lower electronic states, with an open shell's net spin held. A strained one starts from the unstrained structure and magnetic order, so another form may come lower under strain. Dipoles come from the stress less the perfect supercell's, averaged over the defect's own symmetry. Charged formation energies have Kumagai and Oba's correction, with r²SCAN's static permittivity and its slope in the strain. Their dipoles take the band edge's own slope, in place of the program's estimated offset.", "known_error": "Against measurements, and as a share of their mean size, HSE06 missed the volumes of 12 dopants in Si, Ge, GaAs and diamond by 20% on average, the pressure shifts of 16 levels in Si, Ge, GaAs and InP by 19%, and the traceless dipoles of 6 defects in Si and diamond by 26%, with every clear sign right. Most of those levels' shifts are largely the band's own. No other host was checked, and so no oxide or nitride.", "definitions": "Strain and stress are positive in tension. The conventional cell's a lies along x and its b in the plane of x and y, and tensors are listed as xx, yy, zz, yz, xz and xy. The elastic dipole is minus the formation energy's slope in the strain, with the atoms' chemical potentials fixed. The relaxation volume is that energy's slope in the pressure, where 1 Å³ is 6.24 meV/GPa. It's the crystal's change of volume at a fixed number of sites. An atom's listed neighbours are only its nearest, and may leave out bonds that are over about a tenth longer. A charged defect's values depend on where its electrons go, and have the Fermi level tied to the valence band's top unless they name the conduction band. Where a strain splits either edge, dipoles and slopes take its mean, while the series takes the highest valence state and the lowest conduction one. Under biaxial strain the crystal is a film on the named plane with a free face, and under uniaxial stress a bar along the named direction with free sides, both by linear elasticity. Slopes are for the printed orientation under each equivalent plane or direction. The series takes at each sign the one that lowers the energy most, as if the defect could turn. Each charge is oriented and turned by itself, so the difference of two charges' printed slopes needn't be a level's. The values hold only for the printed form and its copies under the host's symmetry. Any form on an unlike site or along an unlike bond (basal instead of along c, or the reverse) wasn't strained, though it can lie close in energy and have slopes of the other sign.", "notes": [], "host_crystal": {"space_group": "P6_3mc", "a_b_c_Å": {"HSE06": [3.185, 3.185, 5.178], "DD-r²SCAN": [3.171, 3.171, 5.157], "r²SCAN": [3.184, 3.184, 5.184]}, "volume_per_atom_Å3": {"HSE06": 11.37, "DD-r²SCAN": 11.23, "r²SCAN": 11.38}, "bulk_modulus_GPa": {"HSE06": 199, "DD-r²SCAN": 209, "r²SCAN": 196}, "elastic_constants_in_HSE06_GPa": {"C11": 368, "C12": 134, "C13": 96, "C33": 402, "C44": 101, "C66": 117}, "band_gap_eV": {"HSE06": 3.22, "DD-r²SCAN": 3.81, "r²SCAN": 2.37}, "gap_under_pressure_meV_per_GPa": {"HSE06": 38.6, "DD-r²SCAN": 37.6, "r²SCAN": 35.7, "G₀W₀": 46.2}, "dipole_to_add_per_unit_charge_for_the_conduction_band_in_HSE06_eV": [5.9, 5.9, 11.2, 0.0, 0.0, 0.0]}, "states": [{"charge": 1, "net_spin_μB": 2, "structure_in_HSE06": {"point_group_within_0.04_Å": "1", "in_words": "One Li has 2 N at 1.94 to 1.97 Å and 2 N at 2.22 to 2.31 Å, and lies 0.20 Å from a site of Ga, which in the perfect crystal has 4 neighbours at a mean 1.95 Å. One Si has 4 N at 1.72 to 1.80 Å, and lies on a site of Ga, which in the perfect crystal has 4 neighbours at a mean 1.95 Å. The largest moments, in μB, are 0.68 on N and 0.66 on N.", "nearest_atoms_Å": ["Li 0.82 -1.34 -0.07", "Si -0.82 1.34 0.07", "N 0.60 0.56 -0.52", "N -0.86 3.03 -0.50", "N -2.30 0.49 -0.51", "N -0.84 1.33 1.87", "N 2.37 -2.40 -0.55", "N -1.00 -2.47 -0.62", "N 0.75 -1.45 2.24"]}, "Bader_charges_and_volumes_in_HSE06": "Li +0.88 e and 3.2 Å³; Si +3.12 e and 3.5 Å³; the perfect host's Ga +1.69 e and 9.1 Å³; the perfect host's N -1.69 e and 13.7 Å³", "elastic_dipole_eV": {"HSE06": [-2.5, 1.1, -6.1, -0.1, 0.5, -2.0], "DD-r²SCAN": [-2.1, 1.3, -6.1, -0.1, 0.5, -2.0], "r²SCAN": [-5.4, -0.1, -9.0, -1.3, 0.4, -1.4]}, "relaxation_volume_Å3": {"HSE06": -2.0, "DD-r²SCAN": -1.8, "r²SCAN": -3.9}, "relaxation_volume_with_the_Fermi_level_at_the_conduction_band_Å3": {"HSE06": 4.2, "DD-r²SCAN": 4.3, "r²SCAN": 1.8}, "slopes_of_the_formation_energy": {"meV_per_%_of_biaxial_strain": {"(0 0 1)": {"HSE06": -16, "DD-r²SCAN": -22, "r²SCAN": 12}}, "meV_per_%_of_strain_under_uniaxial_stress": {"[1 0 0]": {"HSE06": 18, "DD-r²SCAN": 16, "r²SCAN": 39}, "[1 1 0]": {"HSE06": 6, "DD-r²SCAN": 5, "r²SCAN": 3}, "[0 1 0]": {"HSE06": -40, "DD-r²SCAN": -42, "r²SCAN": -30}}}}, {"charge": 0, "net_spin_μB": 1, "structure_in_HSE06": {"point_group_within_0.04_Å": "m", "in_words": "One Li has 3 N at 1.95 to 2.03 Å, and lies 0.27 Å from a site of Ga, which in the perfect crystal has 4 neighbours at a mean 1.95 Å. One Si has 4 N at 1.73 to 1.79 Å, and lies on a site of Ga, which in the perfect crystal has 4 neighbours at a mean 1.95 Å. The largest moments, in μB, are 0.70 on N.", "nearest_atoms_Å": ["Si -0.80 -0.46 -1.15", "Li 0.80 0.46 1.15", "N -0.88 -0.51 0.57", "N -2.25 0.40 -1.78", "N 0.67 0.39 -1.75", "N -0.78 -2.14 -1.78", "N 0.81 2.38 0.79", "N 2.46 -0.48 0.79", "N 0.82 0.48 3.62"]}, "Bader_charges_and_volumes_in_HSE06": "Li +0.87 e and 3.1 Å³; Si +3.12 e and 3.5 Å³", "elastic_dipole_eV": {"HSE06": [-3.2, -3.1, -5.2, 0.8, 1.3, -0.1], "DD-r²SCAN": [-3.2, -3.0, -5.4, 0.8, 1.3, -0.1], "r²SCAN": [-3.6, -3.4, -6.7, 0.9, 1.5, -0.2]}, "relaxation_volume_Å3": {"HSE06": -3.1, "DD-r²SCAN": -3.0, "r²SCAN": -3.7}, "slopes_of_the_formation_energy": {"meV_per_%_of_biaxial_strain": {"(0 0 1)": {"HSE06": 38, "DD-r²SCAN": 35, "r²SCAN": 39}}, "meV_per_%_of_strain_under_uniaxial_stress": {"[1 0 0], [1 1 0]": {"HSE06": 14, "DD-r²SCAN": 13, "r²SCAN": 15}, "[0 1 0]": {"HSE06": 11, "DD-r²SCAN": 10, "r²SCAN": 10}}}}, {"charge": -1, "net_spin_μB": 0, "structure_in_HSE06": {"point_group_within_0.1_Å": "m", "in_words": "One Li has 4 N at 2.01 to 2.15 Å, and lies on a site of Ga, which in the perfect crystal has 4 neighbours at a mean 1.95 Å. One Si has 4 N at 1.72 to 1.80 Å, and lies on a site of Ga, which in the perfect crystal has 4 neighbours at a mean 1.95 Å.", "nearest_atoms_Å": ["Si -0.81 -0.47 -1.27", "Li 0.81 0.47 1.27", "N -0.90 -0.52 0.44", "N 0.65 0.37 -1.89", "N -2.26 0.39 -1.91", "N -0.80 -2.15 -1.91", "N 0.80 2.38 0.64", "N 2.46 -0.50 0.64", "N 0.80 0.46 3.32"]}, "Bader_charges_and_volumes_in_HSE06": "Li +0.87 e and 3.0 Å³; Si +3.12 e and 3.5 Å³", "elastic_dipole_eV": {"HSE06": [-6.6, -6.5, -3.8, 0.4, 0.8, 0.0], "DD-r²SCAN": [-6.7, -6.6, -3.9, 0.4, 0.8, 0.0], "r²SCAN": [-6.8, -6.7, -3.9, 0.4, 0.7, -0.1]}, "relaxation_volume_Å3": {"HSE06": -4.5, "DD-r²SCAN": -4.4, "r²SCAN": -4.7}, "relaxation_volume_with_the_Fermi_level_at_the_conduction_band_Å3": {"HSE06": -10.7, "DD-r²SCAN": -10.4, "r²SCAN": -10.5}, "slopes_of_the_formation_energy": {"meV_per_%_of_biaxial_strain": {"(0 0 1)": {"HSE06": 113, "DD-r²SCAN": 115, "r²SCAN": 117}}, "meV_per_%_of_strain_under_uniaxial_stress": {"[1 0 0], [1 1 0]": {"HSE06": 39, "DD-r²SCAN": 39, "r²SCAN": 40}, "[0 1 0]": {"HSE06": 38, "DD-r²SCAN": 38, "r²SCAN": 39}}}}], "levels": [{"transition": "(+1/0)", "notes": ["These charges' lowest forms are different centres, on unlike sites, along unlike axes or with their parts exchanged. So this level and its shifts hold only if the defect can move from one to the other."], "above_the_valence_band_eV": {"HSE06": 0.26, "DD-r²SCAN": 0.51, "r²SCAN": 0.02}, "growth_of_its_distance_from_the_valence_band_meV_per_GPa": {"HSE06": -7, "DD-r²SCAN": -7, "r²SCAN": 1}, "growth_of_its_distance_from_the_conduction_band_meV_per_GPa": {"HSE06": 45, "DD-r²SCAN": 45, "r²SCAN": 34}}, {"transition": "(0/-1)", "above_the_valence_band_eV": {"HSE06": 0.83, "DD-r²SCAN": 1.09, "r²SCAN": 0.37}, "growth_of_its_distance_from_the_valence_band_meV_per_GPa": {"HSE06": -9, "DD-r²SCAN": -9, "r²SCAN": -6}, "growth_of_its_distance_from_the_conduction_band_meV_per_GPa": {"HSE06": 48, "DD-r²SCAN": 47, "r²SCAN": 42}}], "agreement_of_the_methods": "Each of the defect's volumes and slopes has 3 methods. Of the 18 that aren't close to zero, they differ on the sign of 2 (the biaxial slope for the charge +1 on (0 0 1) and the shift of (+1/0) from the valence band), and their range is a median 16% of the largest size. They differ on the order of the charges' volumes.", "series_in_HSE06": {"hydrostatic_pressure": {"volume_change_%": [-1.5, 0.0, 1.5], "pressure_GPa": [3.09, 0.0, -2.88], "band_gap_eV": [3.341, 3.225, 3.11], "charge_+1": {"change_in_formation_energy_meV": [-45, 0, 33], "the_same_at_the_conduction_band_meV": [71, 0, -82], "mean_distance_from_Li_to_its_2_nearest_N_Å": [1.94, 1.952, 1.962], "mean_distance_from_Si_to_its_4_nearest_N_Å": [1.768, 1.776, 1.783]}, "charge_0": {"change_in_formation_energy_meV": [-64, 0, 52], "mean_distance_from_Li_to_its_3_nearest_N_Å": [1.959, 1.975, 1.989], "mean_distance_from_Si_to_its_4_nearest_N_Å": [1.77, 1.777, 1.784]}, "charge_-1": {"change_in_formation_energy_meV": [-91, 0, 79], "mean_distance_from_Li_to_its_4_nearest_N_Å": [2.033, 2.054, 2.075], "mean_distance_from_Si_to_its_4_nearest_N_Å": [1.77, 1.777, 1.784]}, "(+1/0)_between_different_centres_above_the_valence_band_eV": [0.238, 0.257, 0.276], "(0/-1)_above_the_valence_band_eV": [0.801, 0.828, 0.855]}, "biaxial_strain_on_(0 0 1)": {"strain_%": [-2.0, -1.0, 0.0, 1.0, 2.0], "stress_GPa": [-9.77, -4.71, 0.0, 4.37, 8.4], "volume_change_per_unit_strain": 1.52, "band_gap_eV": [3.321, 3.282, 3.225, 3.094, 2.944], "rise_of_the_valence_top_beyond_its_mean_slope_meV": [15, 4, 0, 62, 137], "charge_+1": {"change_in_formation_energy_meV": [-6, 6, 0, 35, 61], "the_same_at_the_conduction_band_meV": [90, 63, 0, -96, -220], "mean_distance_from_Li_to_its_2_nearest_N_Å": [1.918, 1.935, 1.952, 1.97, 1.988], "mean_distance_from_Si_to_its_4_nearest_N_Å": [1.762, 1.769, 1.776, 1.783, 1.79]}, "charge_0": {"change_in_formation_energy_meV": [-107, -46, 0, 30, 46], "mean_distance_from_Li_to_its_3_nearest_N_Å": [1.928, 1.951, 1.975, 2.0, 2.026], "mean_distance_from_Si_to_its_4_nearest_N_Å": [1.76, 1.769, 1.777, 1.785, 1.793]}, "charge_-1": {"change_in_formation_energy_meV": [-280, -126, 0, 41, 51], "mean_distance_from_Li_to_its_4_nearest_N_Å": [2.012, 2.033, 2.054, 2.076, 2.098], "mean_distance_from_Si_to_its_4_nearest_N_Å": [1.761, 1.769, 1.777, 1.785, 1.793]}, "(+1/0)_between_different_centres_above_the_valence_band_eV": [0.155, 0.204, 0.257, 0.252, 0.241], "(0/-1)_above_the_valence_band_eV": [0.655, 0.747, 0.828, 0.838, 0.833]}, "uniaxial_stress_along_[1 0 0]_unless_another_is_named": {"strain_%": [-1.0, 0.0, 1.0], "stress_GPa": [-3.15, 0.0, 3.02], "volume_change_per_unit_strain": 0.52, "band_gap_eV": [3.206, 3.225, 3.166], "rise_of_the_valence_top_beyond_its_mean_slope_meV": [39, 0, 36], "charge_+1": {"direction": ["[1 0 0]", null, "[0 1 0]"], "change_in_formation_energy_meV": [13, 0, -6], "the_same_at_the_conduction_band_meV": [-6, 0, -65], "mean_distance_from_Li_to_its_2_nearest_N_Å": [1.95, 1.952, 1.964], "mean_distance_from_Si_to_its_4_nearest_N_Å": [1.773, 1.776, 1.778]}, "charge_0": {"direction": ["[1 0 0]", null, "[0 1 0]"], "change_in_formation_energy_meV": [-16, 0, 8], "mean_distance_from_Li_to_its_3_nearest_N_Å": [1.966, 1.975, 1.983], "mean_distance_from_Si_to_its_4_nearest_N_Å": [1.774, 1.777, 1.78]}, "charge_-1": {"direction": ["[1 0 0]", null, "[0 1 0]"], "change_in_formation_energy_meV": [-80, 0, 0], "mean_distance_from_Li_to_its_4_nearest_N_Å": [2.047, 2.054, 2.061], "mean_distance_from_Si_to_its_4_nearest_N_Å": [1.774, 1.777, 1.78]}, "(+1/0)_between_different_centres_above_the_valence_band_eV": [0.227, 0.257, 0.271], "(0/-1)_above_the_valence_band_eV": [0.764, 0.828, 0.819]}}, "run_times": ["HSE06 relaxation and search for lower states of the perfect supercell, in the DFT code (300 atoms): 44 s on one H100.", "HSE06 relaxation and search for lower states, in the DFT code, 3 runs (300 atoms): 49 to 53 s each on one H100.", "HSE06 relaxations and searches for lower states under strain of the perfect supercell, in the DFT code, 4 runs (300 atoms): 83 to 145 s each on one H200.", "HSE06 relaxations and searches for lower states under strain, in the DFT code, 3 runs (300 atoms): 326 to 343 s each on one H100.", "DD-r²SCAN relaxation and search for lower states of the perfect supercell, in the DFT code (300 atoms): 58 s on one H200.", "DD-r²SCAN relaxation and search for lower states, in the DFT code, 3 runs (300 atoms): 64 to 76 s each on one H100.", "r²SCAN relaxation and search for lower states of the perfect supercell, in the DFT code (300 atoms): 103 s on 32 vCPUs (AMD EPYC).", "r²SCAN relaxation and search for lower states, in the DFT code, 3 runs (300 atoms): 146 to 577 s each on 32 vCPUs (AMD EPYC 9755)."]}